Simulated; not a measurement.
{"series": "Ir clusters on graphene", "what_changes": "the number of atoms", "about": "These values are gathered from the members' own records, and the series may have further members that aren't given here. A pair of members is compared in the methods that have both. The methods disagree on it if two put it in opposite orders, each by more than any stated margin, and it's otherwise too close to tell if one is within that margin. Signs are counted likewise. A percentage is null where the mean size is within the margin. Agreement between methods doesn't show that they're right.", "quantities": [{"quantity": "heaped less flat, for the whole cluster (positive if flat is lower), in eV", "methods_and_checks": ["Slab DFT in our DFT code, on the lowest flat and heaped clusters that a search with learned potentials and DFT found. Each semilocal method relaxed those, and any hybrid's or VASP's values are single points. A positive binding is a gain. One that breaks or much stretches a bond of the slab counts as reacted, and is used only where no other was found, or where most clusters react. A cluster is heaped if an atom sits on top of others, or stands over 1.2 Å above one and clearly further from the slab, so an upright one counts. Any other is called flat, and can be tilted, puckered or even three-dimensional. Either may be a saddle. This method missed our own marks against measurements. In r²SCAN+rVV10, dimers' binding on metals had a median error of 47% (0.09 eV; always guessing the measured median gives 34%), too strong in 6 of 14, with the right sign in 10 of 11 changes over 0.1 eV. Lone atoms' binding, nearly all on metals, had a median error of 26% (0.53 eV; always guessing the measured median gives 15%), too strong in 21 of 26, with the right sign in 48 of 62 changes over 0.1 eV. Whether the flat cluster of six is the lower gave the observed wetting in 50 of 59 pairs, and wrongly said 'wets' in 9 and 'does not wet' in 0, while guessing that metals alone are wetted gets 50. No nitride, silica or passivated face was among these. The search can miss a form's lowest cluster, and the slab, its mesh or a sheet's cell can be too small. A search of twice the effort from another seed, on 25 random pairs whose surface mostly stays intact, ended over 0.1 eV lower for 8 of 129 structures and as much higher for 1 (by at most 1.2 eV, or 11% of that one's binding against free atoms). It found 6 forms that the first hadn't, and missed 3. With a denser mesh (and a metal one layer thicker) or a wider sheet, the binding per atom of 12 clusters of four against free atoms moved by at most 0.09 eV (2%). Heaped less flat moved by at most 0.11 eV (10% of its mean size), but for one case whose new search missed the lowest heap, by 2.0 eV."], "members": [{"member": "2 atoms", "note": "In PBEsol its lone adatom is another, from a wider search.", "r²SCAN+rVV10": -0.37, "PBEsol": -0.44, "rev-vdW-DF2": -0.45}, {"member": "3 atoms", "note": "In PBEsol its lone adatom is another, from a wider search.", "r²SCAN+rVV10": -0.56, "PBEsol": -0.03, "rev-vdW-DF2": -0.05}, {"member": "4 atoms", "note": "In PBEsol its lone adatom is another, from a wider search.", "r²SCAN+rVV10": -1.04, "PBEsol": -0.78, "rev-vdW-DF2": -0.85, "r²SCAN+rVV10 in VASP": -1.02}, {"member": "5 atoms", "note": "Its flat form's atoms differ in height by 1.0 Å, so that form isn't a level layer. In PBEsol its lone adatom is another, from a wider search.", "r²SCAN+rVV10": -1.34, "PBEsol": -1.13, "rev-vdW-DF2": -1.29}, {"member": "6 atoms", "note": "In PBEsol its lone adatom is another, from a wider search. Its own record lists doubts.", "r²SCAN+rVV10": -1.04, "PBEsol": -1.22, "rev-vdW-DF2": -0.82}], "agreement": {"margin": 0.05, "all methods": {"on_each_member's_sign": {"agree": 4, "disagree": 0, "too_close_to_tell": 1}, "on_each_pair's_order": {"agree": 7, "disagree": 2, "too_close_to_tell": 1}}, "PBEsol against r²SCAN+rVV10": {"on_each_member's_sign": {"agree": 4, "disagree": 0, "too_close_to_tell": 1}, "on_each_pair's_order": {"agree": 7, "disagree": 2, "too_close_to_tell": 1}, "mean_difference": 0.15, "mean_absolute_difference_as_percent_of_the_mean_size": 28.7, "mean_absolute_difference_in_changes_between_members_as_percent_of_their_mean_size": 72.3}, "rev-vdW-DF2 against r²SCAN+rVV10": {"on_each_member's_sign": {"agree": 4, "disagree": 0, "too_close_to_tell": 1}, "on_each_pair's_order": {"agree": 8, "disagree": 1, "too_close_to_tell": 1}, "mean_difference": 0.178, "mean_absolute_difference_as_percent_of_the_mean_size": 24.1, "mean_absolute_difference_in_changes_between_members_as_percent_of_their_mean_size": 55.8}}}, {"quantity": "binding of the last atom, against a lone adatom, in eV", "methods_and_checks": ["Slab DFT in our DFT code, on the lowest flat and heaped clusters that a search with learned potentials and DFT found. Each semilocal method relaxed those, and any hybrid's or VASP's values are single points. A positive binding is a gain. One that breaks or much stretches a bond of the slab counts as reacted, and is used only where no other was found, or where most clusters react. A cluster is heaped if an atom sits on top of others, or stands over 1.2 Å above one and clearly further from the slab, so an upright one counts. Any other is called flat, and can be tilted, puckered or even three-dimensional. Either may be a saddle. This method missed our own marks against measurements. In r²SCAN+rVV10, dimers' binding on metals had a median error of 47% (0.09 eV; always guessing the measured median gives 34%), too strong in 6 of 14, with the right sign in 10 of 11 changes over 0.1 eV. Lone atoms' binding, nearly all on metals, had a median error of 26% (0.53 eV; always guessing the measured median gives 15%), too strong in 21 of 26, with the right sign in 48 of 62 changes over 0.1 eV. Whether the flat cluster of six is the lower gave the observed wetting in 50 of 59 pairs, and wrongly said 'wets' in 9 and 'does not wet' in 0, while guessing that metals alone are wetted gets 50. No nitride, silica or passivated face was among these. The search can miss a form's lowest cluster, and the slab, its mesh or a sheet's cell can be too small. A search of twice the effort from another seed, on 25 random pairs whose surface mostly stays intact, ended over 0.1 eV lower for 8 of 129 structures and as much higher for 1 (by at most 1.2 eV, or 11% of that one's binding against free atoms). It found 6 forms that the first hadn't, and missed 3. With a denser mesh (and a metal one layer thicker) or a wider sheet, the binding per atom of 12 clusters of four against free atoms moved by at most 0.09 eV (2%). Heaped less flat moved by at most 0.11 eV (10% of its mean size), but for one case whose new search missed the lowest heap, by 2.0 eV."], "members": [{"member": "2 atoms", "note": "In PBEsol its lone adatom is another, from a wider search.", "r²SCAN+rVV10": 3.18, "PBEsol": 3.39, "rev-vdW-DF2": 3.3}, {"member": "3 atoms", "note": "In PBEsol its lone adatom is another, from a wider search.", "r²SCAN+rVV10": 3.38, "PBEsol": 3.22, "rev-vdW-DF2": 3.1}, {"member": "4 atoms", "note": "In PBEsol its lone adatom is another, from a wider search.", "r²SCAN+rVV10": 3.58, "PBEsol": 3.97, "rev-vdW-DF2": 3.78}, {"member": "5 atoms", "note": "Its flat form's atoms differ in height by 1.0 Å, so that form isn't a level layer. In PBEsol its lone adatom is another, from a wider search.", "r²SCAN+rVV10": 3.73, "PBEsol": 3.74, "rev-vdW-DF2": 3.58}, {"member": "6 atoms", "note": "In PBEsol its lone adatom is another, from a wider search. Its own record lists doubts.", "r²SCAN+rVV10": 4.53, "PBEsol": 4.88, "rev-vdW-DF2": 4.56}], "agreement": {"margin": 0.05, "all methods": {"on_each_member's_sign": {"agree": 5, "disagree": 0}, "on_each_pair's_order": {"agree": 8, "disagree": 2}}, "PBEsol against r²SCAN+rVV10": {"on_each_member's_sign": {"agree": 5, "disagree": 0}, "on_each_pair's_order": {"agree": 8, "disagree": 2}, "mean_difference": 0.16, "mean_absolute_difference_as_percent_of_the_mean_size": 6.1, "mean_absolute_difference_in_changes_between_members_as_percent_of_their_mean_size": 47.2}, "rev-vdW-DF2 against r²SCAN+rVV10": {"on_each_member's_sign": {"agree": 5, "disagree": 0}, "on_each_pair's_order": {"agree": 8, "disagree": 2}, "mean_difference": -0.016, "mean_absolute_difference_as_percent_of_the_mean_size": 4.2, "mean_absolute_difference_in_changes_between_members_as_percent_of_their_mean_size": 40.3}}}, {"quantity": "energy per atom over the bulk metal, in eV", "methods_and_checks": ["Slab DFT in our DFT code, on the lowest flat and heaped clusters that a search with learned potentials and DFT found. Each semilocal method relaxed those, and any hybrid's or VASP's values are single points. A positive binding is a gain. One that breaks or much stretches a bond of the slab counts as reacted, and is used only where no other was found, or where most clusters react. A cluster is heaped if an atom sits on top of others, or stands over 1.2 Å above one and clearly further from the slab, so an upright one counts. Any other is called flat, and can be tilted, puckered or even three-dimensional. Either may be a saddle. This method missed our own marks against measurements. In r²SCAN+rVV10, dimers' binding on metals had a median error of 47% (0.09 eV; always guessing the measured median gives 34%), too strong in 6 of 14, with the right sign in 10 of 11 changes over 0.1 eV. Lone atoms' binding, nearly all on metals, had a median error of 26% (0.53 eV; always guessing the measured median gives 15%), too strong in 21 of 26, with the right sign in 48 of 62 changes over 0.1 eV. Whether the flat cluster of six is the lower gave the observed wetting in 50 of 59 pairs, and wrongly said 'wets' in 9 and 'does not wet' in 0, while guessing that metals alone are wetted gets 50. No nitride, silica or passivated face was among these. The search can miss a form's lowest cluster, and the slab, its mesh or a sheet's cell can be too small. A search of twice the effort from another seed, on 25 random pairs whose surface mostly stays intact, ended over 0.1 eV lower for 8 of 129 structures and as much higher for 1 (by at most 1.2 eV, or 11% of that one's binding against free atoms). It found 6 forms that the first hadn't, and missed 3. With a denser mesh (and a metal one layer thicker) or a wider sheet, the binding per atom of 12 clusters of four against free atoms moved by at most 0.09 eV (2%). Heaped less flat moved by at most 0.11 eV (10% of its mean size), but for one case whose new search missed the lowest heap, by 2.0 eV."], "members": [{"member": "2 atoms", "note": "In PBEsol its lone adatom is another, from a wider search.", "r²SCAN+rVV10": 4.81, "PBEsol": 4.8, "rev-vdW-DF2": 4.54}, {"member": "3 atoms", "note": "In PBEsol its lone adatom is another, from a wider search.", "r²SCAN+rVV10": 4.21, "PBEsol": 4.29, "rev-vdW-DF2": 4.06}, {"member": "4 atoms", "note": "In PBEsol its lone adatom is another, from a wider search.", "r²SCAN+rVV10": 3.87, "PBEsol": 3.85, "rev-vdW-DF2": 3.65}, {"member": "5 atoms", "note": "Its flat form's atoms differ in height by 1.0 Å, so that form isn't a level layer. In PBEsol its lone adatom is another, from a wider search.", "r²SCAN+rVV10": 3.63, "PBEsol": 3.63, "rev-vdW-DF2": 3.44}, {"member": "6 atoms", "note": "In PBEsol its lone adatom is another, from a wider search. Its own record lists doubts.", "r²SCAN+rVV10": 3.33, "PBEsol": 3.3, "rev-vdW-DF2": 3.14}], "agreement": {"margin": 0.04, "all methods": {"on_each_member's_sign": {"agree": 5, "disagree": 0}, "on_each_pair's_order": {"agree": 10, "disagree": 0}}, "PBEsol against r²SCAN+rVV10": {"on_each_member's_sign": {"agree": 5, "disagree": 0}, "on_each_pair's_order": {"agree": 10, "disagree": 0}, "mean_difference": 0.004, "mean_absolute_difference_as_percent_of_the_mean_size": 0.7, "mean_absolute_difference_in_changes_between_members_as_percent_of_their_mean_size": 6.8}, "rev-vdW-DF2 against r²SCAN+rVV10": {"on_each_member's_sign": {"agree": 5, "disagree": 0}, "on_each_pair's_order": {"agree": 10, "disagree": 0}, "mean_difference": -0.204, "mean_absolute_difference_as_percent_of_the_mean_size": 5.1, "mean_absolute_difference_in_changes_between_members_as_percent_of_their_mean_size": 7.6}}}]}